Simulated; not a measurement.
{"material": "P4₂/n Zr₃Si(110) on R-3c LaAlO₃(10-14)", "family": "metals on semiconductors and insulators", "design": {"substrate": "LaAlO3", "film": "Zr3Si", "fit": 1}, "method": "One abrupt interface between two stoichiometric slabs in vacuum, at 0 K, with the film strained to the substrate. Indices are on the axes of each space group's standard setting. Each crystal was relaxed beforehand in r²SCAN+rVV10 in VASP. The learned potential PET-MAD ranked its faces and endings, and with D3 chose the arrangement, and but for magnetic metals and some other magnets set the film's thinning and inner displacements and each slab's far face, which DFT holds as they are. r²SCAN+rVV10 in our DFT code (PAW, 480 eV, dipole correction) relaxed up to 6 Å on each side of the interface, and the same atoms of each slab alone, for up to three pairs of endings. The values are those of the pair with the highest work of separation less the cost of its two cuts, which is the potential's less what the bare slabs gain in DFT. Band edges are those of the unstrained bulk crystals in HSE06, plus any spin–orbit shift from r²SCAN in VASP, lined up by the atoms' potentials in each slab's middle, and followed to the interface along any field there.", "check_against_measurements": {"summary": "The barriers were compared with published measurements on 249 pairs, whatever face was measured and with a pair's two barriers related by its measured gap, and were 0.45 eV off for electrons and 0.53 for holes (root mean square), with the largest misses on wide gaps. Their differences between two substrates under one metal beat predicting none, though for electrons only narrowly without the gaps of over 5 eV, but those between two metals on one substrate didn't: they were 0.44 eV off against 0.38, though 70% of those measured at 0.2 eV or more had the right sign. The works were compared with those of 62 pairs, mostly from liquid drops on ceramics or glass and then raised by 28% (the median by which the solid metals' calculated surface energies exceed their liquids' measured surface tensions), and were 0.76 J/m² too high on average, most of all on nitrides, SiC and diamond, and their differences were worse than predicting none (1.04 against 0.54 J/m²). The dipole is unchecked. Where two metals' barriers were calculated to differ by 0.65 eV or more, the measured difference was typically a third of that, so a ranking of metals is the calculation's, and may not hold in real contacts. The 25 electron barriers that were calculated at 0.6 eV or less, with 1.5 eV or more for holes, were 0.5 eV too low on average. About a fifth of the library was added after this comparison: most of its magnets, ordered alloys and semimetals, every crystal of over 24 atoms, and those with Pr, Nd or a noble gas. Eleven electron barriers with those metals, seven of them Cr's, were then 0.77 eV off, or 0.43 without Cr on BN, which was 2.2 eV too low. Three more were stopped unfinished.", "properties": {"electron barrier": {"bar": "missed, with an error in a change of substrate of 0.63 eV, against a bar of 0.40 and 1.31 for predicting no change", "least_change_taken_as_resolved": "0.65 eV"}, "hole barrier": {"bar": "missed, with an error in a change of substrate of 0.80 eV, against a bar of 0.40 and 1.71 for predicting no change", "least_change_taken_as_resolved": "0.8 eV"}}, "failed": {"a barrier's change between two metals on one substrate": "an error of 0.44 eV, against a bar of 0.40 and 0.38 for predicting no change", "work of separation": "an error in a change of 1.04 J/m², against a bar of 0.45 and 0.54 for predicting no change"}}, "known_limit": "Against measurements of liquid metals on crystals with a gap, this method's works of separation did worse than predicting no change. They are those of ideal, clean faces, and can be many times the measured ones, above all on diamond, SiC and nitrides.", "warnings": ["Only those faces of Zr₃Si that have small cells were tried, so it may have one of lower energy.", "Nothing tests how far the two crystals would react in time, or whether this interface could be grown. Other faces, endings or oxygen contents can give very different values."], "caution": "Some of these results are doubtful; see the notes after them.", "substrate": {"formula": "LaAlO3", "space_group": "R-3c", "lattice_lengths_A": [5.35, 5.35, 13.066], "face": "(10-14)", "cells_in_the_ending": 1, "outer_planes_before_relaxing": "O₂, La₂Al₂O₂ at 1.4 Å, O₄ at 2.7 Å (the cut goes through a plane of O₄, and leaves it partly filled, with O₂)", "on_the_relaxed_bare_face": "each element's outermost atom lies at a depth of 0.0 Å for O, 0.9 Å for La and 1.1 Å for Al", "hse06_gap_eV": 5.24, "r2scan_rvv10_gap_without_spin_orbit_coupling_eV": 4.34, "spin_orbit_coupling_included": true, "bare_ionisation_energy_eV": 7.46, "bare_electron_affinity_eV": 2.21}, "film": {"formula": "Zr3Si", "space_group": "P4_2/n", "lattice_lengths_A": [11.0, 11.0, 5.432], "face": "(110)", "cells_in_the_ending": 1, "outer_planes_before_relaxing": "Zr₄, Zr₄ at 0.5 Å, Zr₂ at 1.8 Å, Si₂ at 2.3 Å", "on_the_relaxed_bare_face": "each element's outermost atom lies at a depth of 0.0 Å for Zr and 2.3 Å for Si", "note": "The lattice lengths are the unstrained crystal's, and the bare levels the strained film's.", "bare_work_function_eV": 3.78}, "fit": "1 cell of Zr₃Si(110) on 2 of LaAlO₃(10-14), with [001] along [1-210], in 80.9 Å² and 204 atoms; the film is strained by −1.5% and −2.8% in the plane and +1.6% along its normal", "values": {"electron_barrier_eV": 0.98, "hole_barrier_eV": 4.27, "work_of_separation_J_per_m2": 2.36, "shortest_distance_across_A": 2.08, "interface_dipole_eV": 0.59}, "standard_errors": {"work_of_separation_J_per_m2": 0.11, "electron_barrier_eV": 0.01, "hole_barrier_eV": 0.01, "interface_dipole_eV": 0.05, "shortest_distance_across_A": 0.03}, "definitions": {"electron_barrier_eV": "The substrate's conduction edge less the Fermi level.", "hole_barrier_eV": "The Fermi level less the substrate's valence edge.", "work_of_separation_J_per_m2": "The energy to part the interface into two relaxed slabs, with the film still strained.", "shortest_distance_across_A": "The shortest distance between an atom of the substrate and one of the film.", "interface_dipole_eV": "How far joining raises the film's levels against the substrate's, from where a common vacuum level puts them.", "standard_errors": "Rough allowances for tied endings, a field in a slab, charge in r²SCAN's bands or a semimetal's gap on the k-mesh. They aren't statistical, and leave out the method's own error."}, "search": ["the learned potential PET-MAD, with D3's dispersion, relaxed 126 placings of 9 pairs of endings, and has a work of separation of 2.48 J/m² for this one", "LaAlO₃ ends, before relaxing and in one cell of its face, in O₂, La₂Al₂O₂ at 1.4 Å, O₄ at 2.7 Å (the cut goes through a plane of O₄, and leaves it partly filled, with O₂)", "Zr₃Si ends, before relaxing and in one cell of its face, in Zr₄, Zr₄ at 0.5 Å, Zr₂ at 1.8 Å, Si₂ at 2.3 Å"], "other_endings": ["in the same DFT with LaAlO₃ ending in O₂, La₂Al₂O₂ at 1.3 Å, O₄ at 2.6 Å (the cut goes through a plane of O₄, and leaves it partly filled, with O₂), which ranks 0.06 J/m² behind: electron barrier 0.99 eV, hole barrier 4.26 eV, dipole +0.49 eV and work of separation 2.14 J/m², with a bare ionisation energy of 7.55 eV for LaAlO₃ and Zr–O nearest across (its joined cell's furthest atom, of O, moved 0.58 Å)", "in the same DFT with LaAlO₃ ending in another arrangement of the same planes, which ranks 0.07 J/m² behind: electron barrier 1.00 eV, hole barrier 4.24 eV, dipole +0.36 eV and work of separation 2.23 J/m², with a bare ionisation energy of 7.66 eV for LaAlO₃ and Zr–O nearest across (its joined cell's furthest atom, of O, moved 0.61 Å)", "another pair of endings ties with the first, in this ranking or in the potential's alone, so its values could have come first"], "bonding": "shortest distance across 2.08 Å (Zr–O, the film's atom first); contacts within 1.17 times their covalent radii and 0.7 Å of both atoms' shortest: Zr–O 13.6 per nm² at 2.08–2.82 Å, Zr–Al 2.5 per nm² at 2.89–2.91 Å, Zr–La 1.2 per nm² at 3.88 Å", "structure": {"cell_A": [[5.35, 0.0, 0.0], [0.0, 15.117, 0.0], [0.0, 0.0, 48.0]], "symbols": "O O La La Al Al O O O O O O La La Al Al O O O O O O La La Al Al O O O O O O La La Al Al O O O O O O La La Al Al O O O O O O La La Al Al O O O O O O La La Al Al O O O O O O La La Al Al O O O O O O La La Al Al O O O O O O La La Al Al O O O O O O La La Al Al O O O O O O La La Al Al O O O O O O La La Al Al O O O O O O La La Al Al O O O O Zr Zr Si Si Zr Zr Si Si Zr Zr Zr Zr Zr Zr Zr Zr Si Si Zr Zr Si Si Zr Zr Zr Zr Zr Zr Zr Zr Zr Zr Zr Zr Si Si Zr Zr Si Si Zr Zr Zr Zr Zr Zr Zr Zr Si Si Zr Zr Si Si Zr Zr Zr Zr Zr Zr Zr Zr Zr Zr", "substrate_atoms": 140, "positions_from_the_learned_potential_A": [[4.33, 3.74, 7.02], [4.32, 15.1, 7.07], [5.27, 5.64, 7.99], [5.29, 1.87, 8.03], [2.84, 3.74, 8.11], [2.82, 7.55, 8.14], [2.6, 5.64, 7.99], [2.48, 1.87, 7.93], [1.25, 7.49, 9.21], [3.93, 3.67, 9.54], [1.31, 3.79, 9.29], [3.87, 0.05, 9.61], [2.65, 1.88, 10.78], [2.65, 5.63, 10.73], [0.01, 7.54, 10.73], [5.34, 3.75, 10.73], [0.13, 1.86, 10.75], [5.26, 5.65, 10.71], [4.01, 3.67, 12.08], [1.43, 7.44, 11.97], [4.12, 0.06, 12.19], [1.33, 3.85, 12.07], [5.35, 5.65, 13.41], [5.35, 1.87, 13.41], [2.67, 3.76, 13.41], [2.67, 7.54, 13.41], [2.83, 5.65, 13.41], [2.52, 1.87, 13.41], [1.26, 7.43, 14.67], [4.09, 3.65, 14.67], [1.41, 3.87, 14.82], [3.94, 0.09, 14.82], [2.67, 1.88, 16.08], [2.67, 5.65, 16.08], [5.35, 7.54, 16.08], [5.35, 3.76, 16.08], [0.15, 1.88, 16.08], [5.2, 5.65, 16.08], [3.94, 3.66, 17.33], [1.41, 7.44, 17.33], [4.09, 0.1, 17.49], [1.26, 3.87, 17.49], [5.35, 5.66, 18.74], [5.35, 1.88, 18.74], [2.67, 3.77, 18.74], [2.67, 7.55, 18.74], [2.83, 5.66, 18.74], [2.52, 1.88, 18.74], [1.32, 7.49, 20.12], [4.08, 3.68, 20.03], [1.43, 3.84, 20.22], [3.97, 0.1, 20.12], [2.69, 1.9, 21.35], [2.67, 5.69, 21.41], [5.34, 15.11, 21.38], [5.34, 3.85, 21.46], [0.1, 1.92, 21.48], [5.25, 5.68, 21.35], [3.88, 3.83, 22.67], [1.31, 7.38, 22.96], [4.03, 15.11, 22.73], [1.23, 3.98, 23.0], [0.03, 5.66, 24.52], [5.35, 1.79, 23.94], [2.7, 3.65, 24.09], [2.67, 15.08, 24.07], [2.74, 5.73, 24.73], [2.58, 1.82, 23.88], [4.2, 3.54, 25.26], [3.99, 0.06, 25.41], [4.33, 11.3, 7.02], [4.32, 7.54, 7.07], [5.27, 13.2, 7.99], [5.29, 9.43, 8.03], [2.84, 11.3, 8.11], [2.82, 15.11, 8.14], [2.6, 13.19, 7.99], [2.48, 9.43, 7.93], [1.25, 15.05, 9.21], [3.93, 11.23, 9.54], [1.31, 11.35, 9.29], [3.87, 7.61, 9.61], [2.65, 9.44, 10.78], [2.65, 13.18, 10.73], [0.01, 15.09, 10.73], [5.34, 11.31, 10.73], [0.13, 9.42, 10.75], [5.26, 13.2, 10.71], [4.01, 11.23, 12.08], [1.43, 15.0, 11.97], [4.12, 7.62, 12.19], [1.33, 11.41, 12.07], [5.35, 13.21, 13.41], [5.35, 9.43, 13.41], [2.67, 11.32, 13.41], [2.67, 15.1, 13.41], [2.83, 13.21, 13.41], [2.52, 9.43, 13.41], [1.26, 14.99, 14.67], [4.09, 11.21, 14.67], [1.41, 11.43, 14.82], [3.94, 7.65, 14.82], [2.67, 9.43, 16.08], [2.67, 13.21, 16.08], [5.35, 15.1, 16.08], [5.35, 11.32, 16.08], [0.15, 9.43, 16.08], [5.2, 13.21, 16.08], [3.94, 11.22, 17.33], [1.41, 15.0, 17.33], [4.09, 7.65, 17.49], [1.26, 11.43, 17.49], [5.35, 13.22, 18.74], [5.35, 9.44, 18.74], [2.67, 11.33, 18.74], [2.67, 15.11, 18.74], [2.83, 13.22, 18.74], [2.52, 9.44, 18.74], [1.31, 15.05, 20.06], [4.07, 11.21, 20.01], [1.41, 11.38, 20.17], [3.96, 7.65, 20.17], [2.66, 9.43, 21.37], [2.65, 13.24, 21.38], [5.33, 7.5, 21.48], [5.33, 11.33, 21.38], [0.11, 9.41, 21.48], [5.26, 13.21, 21.35], [3.91, 11.29, 22.63], [1.29, 15.01, 22.76], [3.98, 7.54, 22.87], [1.21, 11.42, 22.84], [5.24, 13.24, 23.95], [5.3, 9.49, 23.97], [2.63, 11.43, 24.03], [2.68, 7.61, 24.21], [2.7, 13.24, 23.96], [2.52, 9.51, 24.08], [4.02, 11.26, 25.25], [4.07, 7.96, 25.57], [2.74, 13.2, 40.98], [0.17, 5.64, 40.98], [1.41, 0.39, 40.64], [1.51, 7.95, 40.65], [4.09, 0.78, 40.03], [4.17, 8.34, 40.03], [4.06, 11.05, 39.97], [4.21, 3.49, 39.97], [1.43, 10.46, 39.6], [1.48, 2.9, 39.6], [0.14, 13.28, 39.46], [2.78, 5.72, 39.46], [2.84, 12.73, 37.92], [0.08, 5.17, 37.91], [1.62, 0.41, 37.83], [1.3, 7.97, 37.84], [4.35, 14.93, 37.42], [3.92, 7.37, 37.42], [4.29, 10.07, 37.4], [3.98, 2.51, 37.39], [1.66, 10.46, 36.76], [1.26, 2.91, 36.76], [0.29, 12.83, 36.2], [2.62, 5.27, 36.2], [0.18, 0.87, 35.05], [2.74, 8.43, 35.05], [2.97, 14.46, 34.97], [5.29, 6.9, 34.97], [5.3, 4.02, 34.54], [2.97, 11.58, 34.54], [2.74, 2.5, 34.46], [0.18, 10.05, 34.46], [2.62, 5.63, 33.26], [0.3, 13.19, 33.27], [1.25, 8.0, 32.76], [1.66, 0.44, 32.76], [3.98, 8.39, 32.1], [4.28, 0.83, 32.1], [3.94, 3.54, 32.08], [4.33, 11.1, 32.08], [1.32, 2.94, 31.65], [1.6, 10.49, 31.65], [0.07, 5.74, 31.62], [2.83, 13.3, 31.54], [2.82, 5.21, 30.06], [0.07, 12.74, 29.94], [1.56, 7.99, 29.96], [1.33, 0.41, 29.92], [4.28, 7.39, 29.51], [3.94, 14.97, 29.43], [4.3, 2.54, 29.51], [3.97, 10.1, 29.44], [1.7, 2.93, 28.95], [1.29, 10.45, 28.83], [0.28, 5.31, 28.39], [2.56, 12.91, 28.26], [0.13, 8.34, 27.18], [2.72, 0.94, 27.01], [2.78, 6.9, 27.11], [0.04, 14.74, 27.08], [5.27, 11.52, 26.88], [2.88, 4.14, 26.89], [2.61, 9.84, 26.42], [0.23, 2.8, 26.8]], "relaxed_positions_A": [[4.33, 3.74, 7.02], [4.32, 15.1, 7.07], [5.27, 5.64, 7.99], [5.29, 1.87, 8.03], [2.84, 3.74, 8.11], [2.82, 7.55, 8.14], [2.6, 5.64, 7.99], [2.48, 1.87, 7.93], [1.25, 7.49, 9.21], [3.93, 3.67, 9.54], [1.31, 3.79, 9.29], [3.87, 0.05, 9.61], [2.65, 1.88, 10.78], [2.65, 5.63, 10.73], [0.01, 7.54, 10.73], [5.34, 3.75, 10.73], [0.13, 1.86, 10.75], [5.26, 5.65, 10.71], [4.01, 3.67, 12.08], [1.43, 7.44, 11.97], [4.12, 0.06, 12.19], [1.33, 3.85, 12.07], [5.35, 5.65, 13.41], [5.35, 1.87, 13.41], [2.67, 3.76, 13.41], [2.67, 7.54, 13.41], [2.83, 5.65, 13.41], [2.52, 1.87, 13.41], [1.26, 7.43, 14.67], [4.09, 3.65, 14.67], [1.41, 3.87, 14.82], [3.94, 0.09, 14.82], [2.67, 1.88, 16.08], [2.67, 5.65, 16.08], [5.35, 7.54, 16.08], [5.35, 3.76, 16.08], [0.15, 1.88, 16.08], [5.2, 5.65, 16.08], [3.94, 3.66, 17.33], [1.41, 7.44, 17.33], [4.09, 0.1, 17.49], [1.26, 3.87, 17.49], [5.35, 5.66, 18.74], [5.35, 1.88, 18.74], [2.67, 3.77, 18.74], [2.67, 7.55, 18.74], [2.83, 5.66, 18.74], [2.52, 1.88, 18.74], [1.31, 7.48, 20.07], [4.11, 3.66, 19.99], [1.44, 3.86, 20.2], [3.97, 0.11, 20.11], [2.69, 1.9, 21.37], [2.66, 5.68, 21.45], [5.34, 15.1, 21.39], [5.34, 3.85, 21.45], [0.12, 1.92, 21.47], [5.22, 5.68, 21.3], [3.86, 3.84, 22.63], [1.33, 7.39, 22.89], [4.05, 15.12, 22.73], [1.21, 4.0, 22.95], [0.06, 5.62, 24.59], [5.38, 1.82, 23.95], [2.69, 3.68, 24.07], [2.73, 15.1, 24.06], [2.74, 5.72, 24.62], [2.59, 1.85, 23.82], [4.19, 3.55, 25.25], [4.03, 0.13, 25.42], [4.33, 11.3, 7.02], [4.32, 7.54, 7.07], [5.27, 13.2, 7.99], [5.29, 9.43, 8.03], [2.84, 11.3, 8.11], [2.82, 15.11, 8.14], [2.6, 13.19, 7.99], [2.48, 9.43, 7.93], [1.25, 15.05, 9.21], [3.93, 11.23, 9.54], [1.31, 11.35, 9.29], [3.87, 7.61, 9.61], [2.65, 9.44, 10.78], [2.65, 13.18, 10.73], [0.01, 15.09, 10.73], [5.34, 11.31, 10.73], [0.13, 9.42, 10.75], [5.26, 13.2, 10.71], [4.01, 11.23, 12.08], [1.43, 15.0, 11.97], [4.12, 7.62, 12.19], [1.33, 11.41, 12.07], [5.35, 13.21, 13.41], [5.35, 9.43, 13.41], [2.67, 11.32, 13.41], [2.67, 15.1, 13.41], [2.83, 13.21, 13.41], [2.52, 9.43, 13.41], [1.26, 14.99, 14.67], [4.09, 11.21, 14.67], [1.41, 11.43, 14.82], [3.94, 7.65, 14.82], [2.67, 9.43, 16.08], [2.67, 13.21, 16.08], [5.35, 15.1, 16.08], [5.35, 11.32, 16.08], [0.15, 9.43, 16.08], [5.2, 13.21, 16.08], [3.94, 11.22, 17.33], [1.41, 15.0, 17.33], [4.09, 7.65, 17.49], [1.26, 11.43, 17.49], [5.35, 13.22, 18.74], [5.35, 9.44, 18.74], [2.67, 11.33, 18.74], [2.67, 15.11, 18.74], [2.83, 13.22, 18.74], [2.52, 9.44, 18.74], [1.29, 15.04, 20.03], [4.1, 11.2, 19.98], [1.43, 11.39, 20.17], [3.95, 7.68, 20.15], [2.66, 9.42, 21.38], [2.67, 13.25, 21.41], [5.33, 7.51, 21.47], [5.34, 11.33, 21.4], [0.13, 9.41, 21.46], [5.23, 13.21, 21.33], [3.89, 11.26, 22.6], [1.32, 14.99, 22.74], [3.99, 7.57, 22.84], [1.2, 11.45, 22.85], [5.33, 13.27, 24.06], [5.33, 9.47, 24.01], [2.68, 11.43, 24.0], [2.71, 7.58, 24.16], [2.75, 13.25, 23.96], [2.5, 9.5, 24.08], [4.04, 11.24, 25.24], [3.96, 7.96, 25.58], [2.69, 13.15, 41.03], [0.12, 5.59, 41.03], [1.35, 0.33, 40.7], [1.46, 7.89, 40.7], [4.04, 0.72, 40.09], [4.12, 8.28, 40.09], [4.0, 10.99, 40.03], [4.16, 3.43, 40.03], [1.38, 10.4, 39.65], [1.43, 2.84, 39.65], [0.09, 13.22, 39.52], [2.73, 5.66, 39.52], [2.79, 12.68, 37.97], [0.03, 5.12, 37.97], [1.57, 0.35, 37.89], [1.25, 7.91, 37.9], [4.3, 14.87, 37.48], [3.87, 7.31, 37.48], [4.24, 10.01, 37.45], [3.93, 2.45, 37.45], [1.61, 10.41, 36.82], [1.21, 2.85, 36.82], [0.24, 12.78, 36.26], [2.57, 5.22, 36.26], [0.13, 0.82, 35.11], [2.69, 8.37, 35.1], [2.92, 14.41, 35.03], [5.24, 6.85, 35.03], [5.25, 3.96, 34.59], [2.92, 11.53, 34.6], [2.69, 2.44, 34.52], [0.13, 10.0, 34.52], [2.57, 5.58, 33.32], [0.25, 13.14, 33.32], [1.2, 7.94, 32.82], [1.61, 0.38, 32.82], [3.93, 8.34, 32.16], [4.23, 0.78, 32.16], [3.89, 3.49, 32.14], [4.28, 11.05, 32.14], [1.26, 2.88, 31.71], [1.55, 10.44, 31.71], [0.02, 5.7, 31.66], [2.77, 13.25, 31.58], [2.76, 5.17, 30.12], [0.03, 12.71, 29.99], [1.51, 7.96, 30.0], [1.25, 0.38, 29.98], [4.23, 7.35, 29.56], [3.87, 14.93, 29.5], [4.25, 2.51, 29.56], [3.97, 10.08, 29.5], [1.64, 2.88, 29.0], [1.29, 10.42, 28.87], [0.28, 5.28, 28.45], [2.5, 12.91, 28.25], [0.04, 8.32, 27.23], [2.67, 0.91, 27.06], [2.72, 6.9, 27.18], [-0.04, 14.72, 27.17], [5.18, 11.51, 26.97], [2.86, 4.07, 26.93], [2.58, 9.78, 26.39], [0.2, 2.72, 26.83]], "largest_force_eV_per_A": 0.039}, "notes_on_the_results": {"warnings": ["LaAlO₃'s bare levels, and so the dipole, are those of its partly filled plane, and may be far from a real surface's. So may the line-up, where the crystals hardly bond."]}, "run_times": ["structure search with the learned potential PET-MAD and D3 (204 atoms): 1,303 s on 16 vCPUs (AMD EPYC).", "r²SCAN+rVV10 potentials and edges of a bulk crystal in our DFT code (10 atoms): 9 s on 16 vCPUs (Intel Xeon).", "HSE06 band edges of a bulk crystal in our DFT code (10 atoms): 6 s on 16 vCPUs (AMD EPYC).", "r²SCAN+rVV10 relaxation of a slab in our DFT code, 7 runs (64 to 204 atoms): 214 to 1,405 s each on 16 vCPUs (AMD EPYC, Intel Xeon).", "r²SCAN+rVV10 single point of a slab in our DFT code, 7 runs (64 to 204 atoms): 78 to 505 s each on 16 vCPUs (AMD EPYC, Intel Xeon)."]}